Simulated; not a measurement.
{"material": "Pna2₁ CdP₂(010) on P4₃2₁2 ZnP₂(001)", "family": "junctions of semiconductors and insulators", "design": {"substrate": "ZnP2", "film": "CdP2", "fit": 1}, "method": "One abrupt interface between two stoichiometric slabs in vacuum, at 0 K, with the film strained to the substrate. Indices are on the axes of each space group's standard setting. Each crystal was relaxed beforehand in r²SCAN+rVV10 in VASP. The learned potential PET-MAD ranked its faces and endings, and with D3 chose the arrangement, and but for magnetic metals and some other magnets set the film's thinning and inner displacements and each slab's far face, which DFT holds as they are. r²SCAN+rVV10 in our DFT code (PAW, 480 eV, dipole correction) relaxed up to 6 Å on each side of the interface, and the same atoms of each slab alone, for up to three pairs of endings. The values are those of the pair with the highest work of separation less the cost of its two cuts, which is the potential's less what the bare slabs gain in DFT. Band edges are those of the unstrained bulk crystals in HSE06, plus any spin–orbit shift from r²SCAN in VASP, lined up by the atoms' potentials in each slab's middle, and followed to the interface along any field there.", "check_against_measurements": {"summary": "The valence offsets were compared with published measurements on 103 pairs, whatever face was measured, and the conduction offsets on 40, many of them derived from measured gaps. They were 0.91 and 0.93 eV off (root mean square). Half of the valence offsets were within 0.38 eV, but 19 missed by over 1 eV, and the worst by 3.9 eV. Sorted afterwards, those with a face that is said to be made neutral by a partly filled plane, or with a warning of a field, did no better than predicting no change, and those with a gap of over 6 eV were about 1.2 eV off. The work and the dipole are unchecked. About a fifth of the library was added after this comparison: most of its magnets, ordered alloys and semimetals, every crystal of over 24 atoms, and those with Pr, Nd or a noble gas.", "properties": {"valence offset": {"bar": "missed, with a mean error in a change of 0.92 eV, against a bar of 0.35 and 1.76 for predicting no change", "least_change_taken_as_resolved": "0.95 eV"}, "conduction offset": {"bar": "missed, with a mean error in a change of 0.70 eV, against a bar of 0.35 and 1.42 for predicting no change", "least_change_taken_as_resolved": "0.95 eV"}}}, "warnings": ["Nothing tests how far the two crystals would react in time, or whether this interface could be grown. Other faces, endings or oxygen contents can give very different values."], "caution": "Some of these results are doubtful; see the notes after them.", "substrate": {"formula": "ZnP2", "space_group": "P4_32_12", "lattice_lengths_A": [5.037, 5.037, 18.366], "face": "(001)", "cells_in_the_ending": 1, "outer_planes_before_relaxing": "ZnP, P₂ at 1.4 Å, ZnP at 2.7 Å", "on_the_relaxed_bare_face": "each element's outermost atom lies at a depth of 0.0 Å for P and 0.4 Å for Zn", "hse06_gap_eV": 2.12, "r2scan_rvv10_gap_without_spin_orbit_coupling_eV": 1.59, "spin_orbit_coupling_included": true, "bare_ionisation_energy_eV": 5.39, "bare_electron_affinity_eV": 3.26}, "film": {"formula": "CdP2", "space_group": "Pna2_1", "lattice_lengths_A": [9.919, 5.402, 5.17], "face": "(010)", "cells_in_the_ending": 1, "outer_planes_before_relaxing": "Cd, P at 0.9 Å, P at 1.8 Å, CdP at 2.6 Å (the cut goes through a plane of P₂, and leaves it partly filled, with P)", "on_the_relaxed_bare_face": "each element's outermost atom lies at a depth of 0.0 Å for Cd and 0.4 Å for P", "note": "The lattice lengths are the unstrained crystal's, and the bare levels the strained film's.", "hse06_gap_eV": 2.12, "r2scan_rvv10_gap_without_spin_orbit_coupling_eV": 1.6, "spin_orbit_coupling_included": true, "bare_ionisation_energy_eV": 4.48, "bare_electron_affinity_eV": 2.36}, "fit": "1 cell of CdP₂(010) on 2 of ZnP₂(001), with [001] along [100], in 50.7 Å² and 90 atoms; the film is strained by +1.6% and −2.6% in the plane and +0.6% along its normal", "values": {"valence_offset_eV": 0.86, "conduction_offset_eV": 0.85, "work_of_separation_J_per_m2": 0.74, "shortest_distance_across_A": 2.36, "interface_dipole_eV": -0.05, "alignment": "staggered (type II), with the lower conduction edge in ZnP₂ and the higher valence edge in CdP₂"}, "standard_errors": {}, "definitions": {"valence_offset_eV": "The film's valence edge less the substrate's.", "conduction_offset_eV": "The film's conduction edge less the substrate's.", "work_of_separation_J_per_m2": "The energy to part the interface into two relaxed slabs, with the film still strained.", "shortest_distance_across_A": "The shortest distance between an atom of the substrate and one of the film.", "interface_dipole_eV": "How far joining raises the film's levels against the substrate's, from where a common vacuum level puts them."}, "search": ["the learned potential PET-MAD, with D3's dispersion, relaxed 32 placings, and has a work of separation of 0.82 J/m² for this one", "ZnP₂ ends, before relaxing and in one cell of its face, in ZnP, P₂ at 1.4 Å, ZnP at 2.7 Å", "CdP₂ ends, before relaxing and in one cell of its face, in Cd, P at 0.9 Å, P at 1.8 Å, CdP at 2.6 Å (the cut goes through a plane of P₂, and leaves it partly filled, with P)"], "other_endings": [], "bonding": "shortest distance across 2.36 Å (P–Zn, the film's atom first); contacts within 1.17 times their covalent radii and 0.7 Å of both atoms' shortest: P–Zn 2.0 per nm² at 2.36 Å, Cd–P 2.0 per nm² at 2.48 Å", "structure": {"cell_A": [[5.037, 0.0, 0.0], [0.0, 10.073, 0.0], [0.0, 0.0, 51.2]], "symbols": "Zn P P P P Zn Zn P P P P Zn Zn P P P P Zn Zn P P P P Zn Zn P P P P Zn Zn P P P P Zn Zn P P P P Zn Zn P P P P Zn Cd P P P Cd P P Cd P P Cd P P Cd P P Cd P P Cd P P Cd P P Cd P P Cd P P Cd P P Cd P P Cd P P P Cd", "substrate_atoms": 48, "positions_from_the_learned_potential_A": [[2.03, 4.4, 7.07], [3.63, 1.01, 6.66], [2.63, 2.39, 8.01], [0.03, 0.04, 8.06], [0.97, 1.59, 9.25], [4.34, 3.27, 9.4], [1.74, 0.68, 11.25], [3.43, 4.04, 11.41], [5.0, 4.94, 12.6], [2.56, 2.42, 12.64], [4.12, 1.52, 13.83], [0.77, 3.2, 13.98], [3.2, 0.77, 15.84], [1.52, 4.12, 16.0], [2.42, 2.56, 17.19], [4.94, 5.0, 17.23], [4.05, 3.43, 18.43], [0.67, 1.74, 18.55], [3.28, 4.4, 20.42], [1.59, 0.92, 20.51], [0.07, 10.01, 21.72], [2.41, 2.58, 21.71], [0.87, 3.45, 22.95], [4.27, 1.8, 22.76], [2.03, 9.44, 7.07], [3.63, 6.05, 6.66], [2.63, 7.43, 8.01], [0.03, 5.07, 8.06], [0.97, 6.63, 9.25], [4.34, 8.3, 9.4], [1.74, 5.72, 11.25], [3.43, 9.07, 11.41], [5.0, 9.98, 12.6], [2.56, 7.46, 12.64], [4.12, 6.56, 13.83], [0.77, 8.24, 13.98], [3.2, 5.81, 15.84], [1.52, 9.16, 16.0], [2.42, 7.6, 17.19], [4.94, 10.03, 17.23], [4.06, 8.45, 18.41], [0.7, 6.77, 18.58], [3.28, 9.3, 20.42], [1.58, 6.03, 20.62], [5.03, 5.17, 21.83], [2.47, 7.66, 21.88], [1.05, 8.67, 23.17], [4.35, 7.05, 23.23], [4.48, 7.62, 44.54], [1.3, 6.08, 44.04], [2.53, 7.63, 42.98], [0.02, 5.08, 42.58], [2.02, 9.82, 41.8], [3.68, 6.47, 41.53], [3.73, 1.59, 41.41], [1.79, 4.86, 40.7], [0.04, 0.22, 40.3], [2.64, 2.61, 39.82], [4.38, 7.97, 39.53], [1.12, 1.36, 38.81], [1.09, 6.34, 38.62], [4.36, 2.96, 37.93], [2.6, 7.64, 37.69], [0.08, 5.23, 37.07], [1.85, 9.92, 36.83], [3.61, 6.53, 36.14], [3.61, 1.5, 35.9], [1.85, 4.88, 35.2], [0.08, 0.2, 34.97], [2.6, 2.61, 34.35], [4.36, 8.0, 34.11], [1.09, 1.31, 33.42], [1.09, 6.34, 33.18], [4.36, 2.96, 32.49], [2.6, 7.64, 32.26], [0.08, 5.23, 31.63], [1.85, 9.92, 31.39], [3.64, 6.57, 30.7], [3.63, 1.45, 30.51], [1.89, 4.94, 29.79], [0.11, 0.2, 29.51], [2.54, 2.59, 29.02], [4.28, 8.07, 28.58], [1.2, 1.2, 27.91], [1.18, 6.49, 27.84], [4.54, 3.06, 27.55], [2.55, 7.78, 26.68], [0.14, 5.21, 26.46], [3.66, 6.41, 25.39], [1.95, 4.75, 24.75]], "relaxed_positions_A": [[2.03, 4.4, 7.07], [3.63, 1.01, 6.66], [2.63, 2.39, 8.01], [0.03, 0.04, 8.06], [0.97, 1.59, 9.25], [4.34, 3.27, 9.4], [1.74, 0.68, 11.25], [3.43, 4.04, 11.41], [5.0, 4.94, 12.6], [2.56, 2.42, 12.64], [4.12, 1.52, 13.83], [0.77, 3.2, 13.98], [3.2, 0.77, 15.84], [1.52, 4.12, 16.0], [2.42, 2.56, 17.19], [4.94, 5.0, 17.23], [4.04, 3.43, 18.43], [0.67, 1.74, 18.56], [3.28, 4.4, 20.43], [1.59, 0.94, 20.53], [0.08, 10.02, 21.75], [2.41, 2.6, 21.73], [0.91, 3.49, 22.99], [4.31, 1.84, 22.75], [2.03, 9.44, 7.07], [3.63, 6.05, 6.66], [2.63, 7.43, 8.01], [0.03, 5.07, 8.06], [0.97, 6.63, 9.25], [4.34, 8.3, 9.4], [1.74, 5.72, 11.25], [3.43, 9.07, 11.41], [5.0, 9.98, 12.6], [2.56, 7.46, 12.64], [4.12, 6.56, 13.83], [0.77, 8.24, 13.98], [3.2, 5.81, 15.84], [1.52, 9.16, 16.0], [2.42, 7.6, 17.19], [4.94, 10.03, 17.23], [4.05, 8.45, 18.42], [0.7, 6.77, 18.59], [3.29, 9.32, 20.44], [1.59, 6.06, 20.64], [5.04, 5.19, 21.85], [2.49, 7.67, 21.9], [1.08, 8.68, 23.19], [4.36, 7.05, 23.27], [4.48, 7.64, 44.59], [1.3, 6.09, 44.09], [2.53, 7.65, 43.03], [0.03, 5.1, 42.63], [2.03, 9.84, 41.85], [3.68, 6.49, 41.58], [3.73, 1.61, 41.46], [1.79, 4.88, 40.75], [0.04, 0.24, 40.35], [2.64, 2.63, 39.87], [4.38, 7.98, 39.58], [1.12, 1.38, 38.86], [1.1, 6.36, 38.67], [4.37, 2.98, 37.98], [2.61, 7.66, 37.74], [0.09, 5.25, 37.12], [1.85, 9.93, 36.88], [3.62, 6.55, 36.19], [3.61, 1.52, 35.95], [1.85, 4.9, 35.25], [0.09, 0.21, 35.02], [2.6, 2.63, 34.4], [4.37, 8.01, 34.16], [1.1, 1.33, 33.47], [1.1, 6.36, 33.23], [4.37, 2.98, 32.54], [2.61, 7.66, 32.31], [0.09, 5.25, 31.68], [1.85, 9.93, 31.44], [3.64, 6.57, 30.74], [3.62, 1.48, 30.54], [1.88, 4.94, 29.86], [0.11, 0.2, 29.57], [2.51, 2.59, 29.04], [4.28, 8.07, 28.62], [1.2, 1.16, 27.94], [1.2, 6.51, 27.89], [4.55, 3.03, 27.63], [2.55, 7.8, 26.69], [0.12, 5.21, 26.54], [3.68, 6.41, 25.44], [1.91, 4.8, 24.84]], "largest_force_eV_per_A": 0.018}, "notes_on_the_results": {"warnings": ["CdP₂'s bare levels, and so the dipole, are those of its partly filled plane, and may be far from a real surface's. So may the line-up, where the crystals hardly bond."]}, "run_times": ["structure search with the learned potential PET-MAD and D3 (90 atoms): 202 s on 16 vCPUs (AMD EPYC).", "r²SCAN+rVV10 potentials and edges of a bulk crystal in our DFT code, 2 runs (12 to 24 atoms): 7 s each on 16 vCPUs (AMD EPYC).", "HSE06 band edges of a bulk crystal in our DFT code (24 atoms): 18 s on 60 vCPUs (AMD EPYC).", "HSE06 band edges of a bulk crystal in our DFT code (12 atoms): 13 s on 16 vCPUs (AMD EPYC).", "r²SCAN+rVV10 relaxation of a slab in our DFT code, 3 runs (42 to 90 atoms): 44 to 178 s each on 16 vCPUs (Intel Xeon).", "r²SCAN+rVV10 single point of a slab in our DFT code, 3 runs (42 to 90 atoms): 16 to 50 s each on 16 vCPUs (Intel Xeon)."]}